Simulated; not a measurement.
{"material": "I-42d CdSnP₂(110) on I4/mcm KN₃(112)", "family": "junctions of semiconductors and insulators", "design": {"substrate": "KN3", "film": "CdSnP2", "fit": 1}, "method": "One abrupt interface between two stoichiometric slabs in vacuum, at 0 K, with the film strained to the substrate. Indices are on the axes of each space group's standard setting. Each crystal was relaxed beforehand in r²SCAN+rVV10 in VASP. The learned potential PET-MAD ranked its faces and endings, and with D3 chose the arrangement, and but for magnetic metals and some other magnets set the film's thinning and inner displacements and each slab's far face, which DFT holds as they are. r²SCAN+rVV10 in our DFT code (PAW, 480 eV, dipole correction) relaxed up to 6 Å on each side of the interface, and the same atoms of each slab alone, for up to three pairs of endings. The values are those of the pair with the highest work of separation less the cost of its two cuts, which is the potential's less what the bare slabs gain in DFT. Band edges are those of the unstrained bulk crystals in HSE06, plus any spin–orbit shift from r²SCAN in VASP, lined up by the atoms' potentials in each slab's middle, and followed to the interface along any field there.", "check_against_measurements": {"summary": "The valence offsets were compared with published measurements on 103 pairs, whatever face was measured, and the conduction offsets on 40, many of them derived from measured gaps. They were 0.91 and 0.93 eV off (root mean square). Half of the valence offsets were within 0.38 eV, but 19 missed by over 1 eV, and the worst by 3.9 eV. Sorted afterwards, those with a face that is said to be made neutral by a partly filled plane, or with a warning of a field, did no better than predicting no change, and those with a gap of over 6 eV were about 1.2 eV off. The work and the dipole are unchecked. About a fifth of the library was added after this comparison: most of its magnets, ordered alloys and semimetals, every crystal of over 24 atoms, and those with Pr, Nd or a noble gas.", "properties": {"valence offset": {"bar": "missed, with a mean error in a change of 0.92 eV, against a bar of 0.35 and 1.76 for predicting no change", "least_change_taken_as_resolved": "0.95 eV"}, "conduction offset": {"bar": "missed, with a mean error in a change of 0.70 eV, against a bar of 0.35 and 1.42 for predicting no change", "least_change_taken_as_resolved": "0.95 eV"}}}, "known_limit": "Our DFT code often warns that a k-mesh, which is shifted off Γ, lacks the crystal's symmetry. For 107 bulk crystals with that warning, the HSE06 gaps were within 0.1 eV of VASP's. Its effect on the slabs is untested.", "warnings": ["Nothing tests how far the two crystals would react in time, or whether this interface could be grown. Other faces, endings or oxygen contents can give very different values."], "caution": "Some of these results are doubtful; see the notes after them.", "substrate": {"formula": "KN3", "space_group": "I4/mcm", "lattice_lengths_A": [6.058, 6.058, 6.907], "face": "(112)", "cells_in_the_ending": 1, "outer_planes_before_relaxing": "N, K₂N₄ at 0.7 Å, N at 1.5 Å, N at 2.7 Å", "on_the_relaxed_bare_face": "each element's outermost atom lies at a depth of 0.0 Å for N and 0.6 Å for K", "hse06_gap_eV": 5.52, "r2scan_rvv10_gap_without_spin_orbit_coupling_eV": 4.62, "spin_orbit_coupling_included": false, "bare_ionisation_energy_eV": 5.5, "bare_electron_affinity_eV": -0.02}, "film": {"formula": "CdSnP2", "space_group": "I-42d", "lattice_lengths_A": [5.911, 5.911, 11.564], "face": "(110)", "cells_in_the_ending": 1, "outer_planes_before_relaxing": "CdSnP₂, CdSnP₂ at 2.1 Å", "on_the_relaxed_bare_face": "each element's outermost atom lies at a depth of 0.0 Å for P, 0.8 Å for Cd and 0.8 Å for Sn", "note": "The lattice lengths are the unstrained crystal's, and the bare levels the strained film's.", "hse06_gap_eV": 1.2, "r2scan_rvv10_gap_without_spin_orbit_coupling_eV": 0.82, "spin_orbit_coupling_included": true, "bare_ionisation_energy_eV": 5.56, "bare_electron_affinity_eV": 4.36}, "fit": "2 cells of CdSnP₂(110) on 2 of KN₃(112), with [1-10] along [1-10], in 94.3 Å² and 200 atoms; the film is strained by +2.5% and −4.8% in the plane and +1.7% along its normal", "values": {"valence_offset_eV": 2.22, "conduction_offset_eV": -2.1, "work_of_separation_J_per_m2": 0.49, "shortest_distance_across_A": 2.3, "interface_dipole_eV": 2.28, "alignment": "straddling (type I), with the lower conduction edge in CdSnP₂ and the higher valence edge in CdSnP₂"}, "standard_errors": {}, "definitions": {"valence_offset_eV": "The film's valence edge less the substrate's.", "conduction_offset_eV": "The film's conduction edge less the substrate's.", "work_of_separation_J_per_m2": "The energy to part the interface into two relaxed slabs, with the film still strained.", "shortest_distance_across_A": "The shortest distance between an atom of the substrate and one of the film.", "interface_dipole_eV": "How far joining raises the film's levels against the substrate's, from where a common vacuum level puts them."}, "search": ["the learned potential PET-MAD, with D3's dispersion, relaxed 32 placings, and has a work of separation of 0.52 J/m² for this one", "KN₃ ends, before relaxing and in one cell of its face, in N, K₂N₄ at 0.7 Å, N at 1.5 Å, N at 2.7 Å", "CdSnP₂ ends, before relaxing and in one cell of its face, in CdSnP₂, CdSnP₂ at 2.1 Å"], "other_endings": [], "bonding": "shortest distance across 2.30 Å (Sn–N, the film's atom first); contacts within 1.17 times their covalent radii and 0.7 Å of both atoms' shortest: Sn–N 2.1 per nm² at 2.30–2.40 Å, P–K 4.2 per nm² at 3.11–3.26 Å", "structure": {"cell_A": [[0.0, 8.568, 0.0], [-11.005, 0.0, 0.0], [0.0, 0.0, 56.0]], "symbols": "N K K N N N N N N K K N N N N N N K K N N N N N N K K N N N N N N K K N N N N N N K K N N N N N N K K N N N N N N K K N N N N N N K K N N N N N N K K N N N N N N K K N N N N N N K K N N N N N N K K N N N N N N K K N N N N N P Cd Sn P P Cd Sn P P Cd Sn P P Cd Sn P P Cd Sn P P Cd Sn P P Cd Sn P P Cd Sn P P Cd Sn P P Cd Sn P P Cd Sn P P Cd Sn P P Cd Sn P P Cd Sn P P Cd Sn P P Cd Sn P P Cd Sn P P Cd Sn P P Cd Sn P P Cd Sn P P Cd Sn P P Cd Sn P", "substrate_atoms": 112, "positions_from_the_learned_potential_A": [[-4.84, 6.43, 7.3], [-3.15, 8.49, 7.87], [-3.15, 4.36, 7.87], [-0.33, 6.43, 7.92], [-0.37, 2.14, 7.91], [-0.37, 0.97, 7.91], [-0.36, 3.32, 7.9], [-1.33, 6.43, 8.55], [-2.85, 2.14, 9.7], [-0.95, 4.3, 10.55], [-0.95, 8.56, 10.55], [-3.72, 2.14, 10.48], [-3.69, 6.42, 10.55], [-3.69, 5.25, 10.56], [-3.7, 7.6, 10.55], [-4.6, 2.14, 11.27], [-0.58, 6.43, 12.51], [-4.25, 0.0, 13.25], [-4.25, 4.28, 13.25], [-1.5, 6.43, 13.25], [-1.5, 2.14, 13.25], [-1.5, 0.96, 13.25], [-1.5, 3.32, 13.25], [-2.42, 6.43, 14.0], [-3.92, 2.14, 15.2], [-2.08, 4.28, 15.94], [-2.08, 0.0, 15.94], [-4.84, 2.14, 15.94], [-4.84, 6.43, 15.94], [-4.84, 5.24, 15.94], [-4.84, 7.61, 15.94], [-0.25, 2.14, 16.69], [-1.75, 6.43, 17.89], [-5.42, 0.0, 18.63], [-5.42, 4.28, 18.63], [-2.67, 6.43, 18.63], [-2.67, 2.14, 18.63], [-2.67, 0.96, 18.63], [-2.67, 3.32, 18.63], [-3.59, 6.43, 19.37], [-5.11, 2.16, 20.62], [-3.19, 4.27, 21.34], [-3.22, 0.02, 21.26], [-0.42, 2.16, 21.38], [-0.45, 6.41, 21.41], [-0.42, 5.23, 21.48], [-0.49, 7.58, 21.36], [-1.31, 2.16, 22.15], [-3.07, 6.46, 23.48], [-1.11, 0.0, 24.02], [-1.05, 4.38, 24.24], [-3.86, 6.53, 24.33], [-3.83, 2.15, 23.85], [-3.91, 0.98, 23.74], [-3.76, 3.32, 23.96], [-4.69, 6.6, 25.18], [-10.34, 6.43, 7.3], [-8.65, 8.49, 7.87], [-8.65, 4.36, 7.87], [-5.83, 6.43, 7.92], [-5.87, 2.14, 7.91], [-5.87, 0.97, 7.91], [-5.87, 3.32, 7.9], [-6.83, 6.43, 8.55], [-8.35, 2.14, 9.7], [-6.45, 4.3, 10.55], [-6.45, 8.56, 10.55], [-9.23, 2.14, 10.48], [-9.2, 6.42, 10.55], [-9.2, 5.25, 10.56], [-9.2, 7.6, 10.55], [-10.1, 2.14, 11.27], [-6.08, 6.43, 12.51], [-9.75, 0.0, 13.25], [-9.75, 4.28, 13.25], [-7.0, 6.43, 13.25], [-7.0, 2.14, 13.25], [-7.0, 0.96, 13.25], [-7.0, 3.32, 13.25], [-7.92, 6.43, 14.0], [-9.42, 2.14, 15.2], [-7.59, 4.28, 15.94], [-7.59, 0.0, 15.94], [-10.34, 2.14, 15.94], [-10.34, 6.43, 15.94], [-10.34, 5.24, 15.94], [-10.34, 7.61, 15.94], [-5.76, 2.14, 16.69], [-7.25, 6.43, 17.89], [-10.92, 0.0, 18.63], [-10.92, 4.28, 18.63], [-8.17, 6.43, 18.63], [-8.17, 2.14, 18.63], [-8.17, 0.96, 18.63], [-8.17, 3.32, 18.63], [-9.09, 6.43, 19.37], [-10.53, 2.16, 20.62], [-8.67, 4.28, 21.31], [-8.69, 8.56, 21.3], [-5.97, 2.19, 21.41], [-5.97, 6.44, 21.35], [-5.96, 5.26, 21.36], [-5.99, 7.61, 21.35], [-6.83, 2.22, 22.21], [-8.41, 6.34, 23.4], [-6.51, 0.03, 24.13], [-6.29, 4.44, 24.11], [-9.32, 6.47, 24.13], [-9.82, 1.69, 24.56], [-9.35, 0.94, 23.8], [-10.34, 2.43, 25.32], [-10.24, 6.59, 24.86], [-7.89, 4.73, 48.7], [-9.09, 2.62, 47.94], [-9.07, 6.69, 47.93], [-7.93, 0.31, 48.41], [-5.37, 2.52, 46.23], [-1.29, 0.39, 46.33], [-6.7, 0.38, 46.22], [-10.87, 2.54, 46.13], [-8.09, 0.41, 44.11], [-9.47, 6.8, 44.05], [-9.48, 2.5, 44.05], [-8.1, 4.61, 44.07], [-10.88, 2.47, 41.99], [-6.75, 0.37, 41.94], [-1.24, 0.37, 41.95], [-5.37, 2.55, 41.91], [-8.12, 4.69, 39.86], [-9.5, 2.52, 39.83], [-9.49, 6.79, 39.82], [-8.13, 0.33, 39.78], [-5.38, 2.47, 37.74], [-6.75, 4.66, 37.69], [-6.74, 0.37, 37.7], [-10.87, 2.55, 37.66], [-8.12, 0.41, 35.61], [-9.5, 6.8, 35.58], [-9.49, 2.51, 35.57], [-8.13, 4.62, 35.53], [-10.88, 2.47, 33.49], [-6.75, 0.37, 33.44], [-1.24, 0.37, 33.45], [-5.37, 2.55, 33.41], [-8.12, 4.69, 31.35], [-9.5, 2.51, 31.32], [-9.48, 6.81, 31.32], [-8.11, 0.34, 31.29], [-5.42, 2.51, 29.29], [-6.82, 4.68, 29.12], [-6.75, 0.38, 29.17], [-10.88, 2.54, 29.16], [-8.0, 0.44, 27.03], [-9.25, 6.71, 27.25], [-9.21, 2.63, 27.31], [-7.89, 4.62, 26.84], [-2.39, 0.45, 48.7], [-3.59, 6.9, 47.94], [-3.57, 2.41, 47.93], [-2.43, 4.59, 48.41], [-10.88, 6.8, 46.23], [-6.79, 4.68, 46.33], [-1.2, 4.67, 46.22], [-5.37, 6.82, 46.13], [-2.59, 4.69, 44.11], [-3.97, 2.52, 44.05], [-3.98, 6.79, 44.05], [-2.6, 0.33, 44.07], [-5.38, 6.76, 41.99], [-1.24, 4.66, 41.94], [-6.74, 4.65, 41.95], [-10.87, 6.83, 41.91], [-2.62, 0.41, 39.86], [-3.99, 6.8, 39.83], [-3.99, 2.51, 39.82], [-2.63, 4.62, 39.78], [-10.88, 6.76, 37.74], [-1.24, 0.37, 37.69], [-1.24, 4.65, 37.7], [-5.37, 6.83, 37.66], [-2.62, 4.69, 35.61], [-3.99, 2.52, 35.58], [-3.99, 6.79, 35.57], [-2.63, 0.33, 35.53], [-5.38, 6.76, 33.49], [-1.24, 4.66, 33.44], [-6.74, 4.65, 33.45], [-10.87, 6.83, 33.41], [-2.61, 0.41, 31.35], [-4.0, 6.8, 31.32], [-3.98, 2.52, 31.33], [-2.61, 4.63, 31.3], [-10.87, 6.79, 29.23], [-1.28, 0.37, 29.13], [-1.2, 4.68, 29.2], [-5.39, 6.83, 29.15], [-2.49, 4.74, 27.07], [-3.63, 2.46, 27.5], [-3.72, 6.91, 27.31], [-2.42, 0.36, 26.86]], "relaxed_positions_A": [[-4.84, 6.43, 7.3], [-3.15, 8.49, 7.87], [-3.15, 4.36, 7.87], [-0.33, 6.43, 7.92], [-0.37, 2.14, 7.91], [-0.37, 0.97, 7.91], [-0.36, 3.32, 7.9], [-1.33, 6.43, 8.55], [-2.85, 2.14, 9.7], [-0.95, 4.3, 10.55], [-0.95, 8.56, 10.55], [-3.72, 2.14, 10.48], [-3.69, 6.42, 10.55], [-3.69, 5.25, 10.56], [-3.7, 7.6, 10.55], [-4.6, 2.14, 11.27], [-0.58, 6.43, 12.51], [-4.25, 0.0, 13.25], [-4.25, 4.28, 13.25], [-1.5, 6.43, 13.25], [-1.5, 2.14, 13.25], [-1.5, 0.96, 13.25], [-1.5, 3.32, 13.25], [-2.42, 6.43, 14.0], [-3.92, 2.14, 15.2], [-2.08, 4.28, 15.94], [-2.08, 0.0, 15.94], [-4.84, 2.14, 15.94], [-4.84, 6.43, 15.94], [-4.84, 5.24, 15.94], [-4.84, 7.61, 15.94], [-0.25, 2.14, 16.69], [-1.75, 6.43, 17.89], [-5.42, 0.0, 18.63], [-5.42, 4.28, 18.63], [-2.67, 6.43, 18.63], [-2.67, 2.14, 18.63], [-2.67, 0.96, 18.63], [-2.67, 3.32, 18.63], [-3.59, 6.43, 19.37], [-5.08, 2.16, 20.58], [-3.19, 4.28, 21.35], [-3.22, -0.01, 21.26], [-0.43, 2.15, 21.34], [-0.46, 6.41, 21.4], [-0.43, 5.23, 21.45], [-0.49, 7.58, 21.34], [-1.31, 2.16, 22.12], [-3.08, 6.45, 23.44], [-1.12, 0.0, 24.03], [-1.08, 4.36, 24.23], [-3.88, 6.52, 24.29], [-3.85, 2.13, 23.81], [-3.94, 0.97, 23.69], [-3.76, 3.3, 23.94], [-4.7, 6.59, 25.14], [-10.34, 6.43, 7.3], [-8.65, 8.49, 7.87], [-8.65, 4.36, 7.87], [-5.83, 6.43, 7.92], [-5.87, 2.14, 7.91], [-5.87, 0.97, 7.91], [-5.87, 3.32, 7.9], [-6.83, 6.43, 8.55], [-8.35, 2.14, 9.7], [-6.45, 4.3, 10.55], [-6.45, 8.56, 10.55], [-9.23, 2.14, 10.48], [-9.2, 6.42, 10.55], [-9.2, 5.25, 10.56], [-9.2, 7.6, 10.55], [-10.1, 2.14, 11.27], [-6.08, 6.43, 12.51], [-9.75, 0.0, 13.25], [-9.75, 4.28, 13.25], [-7.0, 6.43, 13.25], [-7.0, 2.14, 13.25], [-7.0, 0.96, 13.25], [-7.0, 3.32, 13.25], [-7.92, 6.43, 14.0], [-9.42, 2.14, 15.2], [-7.59, 4.28, 15.94], [-7.59, 0.0, 15.94], [-10.34, 2.14, 15.94], [-10.34, 6.43, 15.94], [-10.34, 5.24, 15.94], [-10.34, 7.61, 15.94], [-5.76, 2.14, 16.69], [-7.25, 6.43, 17.89], [-10.92, 0.0, 18.63], [-10.92, 4.28, 18.63], [-8.17, 6.43, 18.63], [-8.17, 2.14, 18.63], [-8.17, 0.96, 18.63], [-8.17, 3.32, 18.63], [-9.09, 6.43, 19.37], [-10.55, 2.15, 20.56], [-8.67, 4.27, 21.32], [-8.7, 8.57, 21.31], [-5.95, 2.19, 21.37], [-5.98, 6.44, 21.33], [-5.96, 5.26, 21.33], [-6.0, 7.61, 21.33], [-6.83, 2.21, 22.16], [-8.41, 6.35, 23.33], [-6.52, 0.02, 24.12], [-6.27, 4.41, 24.1], [-9.35, 6.47, 24.04], [-9.88, 1.74, 24.55], [-9.35, 1.1, 23.74], [-10.46, 2.37, 25.38], [-10.27, 6.59, 24.76], [-7.91, 4.75, 48.7], [-9.11, 2.64, 47.94], [-9.09, 6.71, 47.93], [-7.95, 0.33, 48.41], [-5.4, 2.54, 46.23], [-1.31, 0.41, 46.33], [-6.73, 0.4, 46.22], [-10.89, 2.55, 46.13], [-8.12, 0.42, 44.11], [-9.5, 6.82, 44.05], [-9.5, 2.52, 44.06], [-8.13, 4.63, 44.07], [-10.91, 2.49, 41.99], [-6.77, 0.39, 41.94], [-1.26, 0.38, 41.95], [-5.39, 2.56, 41.91], [-8.14, 4.71, 39.86], [-9.52, 2.53, 39.83], [-9.51, 6.81, 39.82], [-8.16, 0.35, 39.78], [-5.4, 2.49, 37.74], [-6.77, 4.67, 37.69], [-6.76, 0.38, 37.7], [-10.89, 2.56, 37.66], [-8.14, 0.42, 35.61], [-9.52, 6.82, 35.58], [-9.51, 2.53, 35.57], [-8.16, 4.63, 35.53], [-10.91, 2.49, 33.49], [-6.77, 0.39, 33.44], [-1.26, 0.38, 33.45], [-5.39, 2.56, 33.41], [-8.13, 4.71, 31.34], [-9.5, 2.53, 31.34], [-9.5, 6.82, 31.33], [-8.13, 0.35, 31.27], [-5.43, 2.51, 29.27], [-6.85, 4.67, 29.08], [-6.75, 0.37, 29.16], [-10.91, 2.53, 29.19], [-8.01, 0.43, 27.0], [-9.25, 6.7, 27.26], [-9.26, 2.6, 27.33], [-7.94, 4.58, 26.78], [-2.41, 0.46, 48.7], [-3.61, 6.92, 47.94], [-3.59, 2.43, 47.93], [-2.45, 4.61, 48.41], [-10.9, 6.82, 46.23], [-6.82, 4.69, 46.33], [-1.22, 4.68, 46.22], [-5.39, 6.84, 46.13], [-2.61, 4.71, 44.11], [-3.99, 2.53, 44.05], [-4.0, 6.81, 44.06], [-2.62, 0.35, 44.07], [-5.4, 6.77, 41.99], [-1.26, 4.67, 41.94], [-6.76, 4.67, 41.95], [-10.89, 6.85, 41.91], [-2.64, 0.42, 39.86], [-4.02, 6.82, 39.83], [-4.01, 2.53, 39.82], [-2.65, 4.63, 39.78], [-10.91, 6.77, 37.74], [-1.26, 0.39, 37.69], [-1.26, 4.67, 37.7], [-5.39, 6.85, 37.66], [-2.64, 4.71, 35.61], [-4.02, 2.53, 35.58], [-4.01, 6.81, 35.57], [-2.65, 0.35, 35.53], [-5.4, 6.77, 33.49], [-1.26, 4.67, 33.44], [-6.76, 4.67, 33.45], [-10.89, 6.85, 33.41], [-2.63, 0.42, 31.34], [-4.01, 6.81, 31.33], [-4.0, 2.53, 31.33], [-2.63, 4.64, 31.28], [-10.88, 6.8, 29.23], [-1.32, 0.37, 29.12], [-1.22, 4.68, 29.2], [-5.42, 6.81, 29.15], [-2.49, 4.74, 27.05], [-3.64, 2.46, 27.49], [-3.74, 6.91, 27.32], [-2.45, 0.35, 26.82]], "largest_force_eV_per_A": 0.078}, "notes_on_the_results": {"warnings": ["The joined cell has rearranged, moving an atom of N in KN₃ by 2.0 Å, and another search could end elsewhere."]}, "run_times": ["structure search with the learned potential PET-MAD and D3 (200 atoms): 952 s on 16 vCPUs (AMD EPYC).", "r²SCAN+rVV10 potentials and edges of a bulk crystal in our DFT code, 2 runs (8 atoms): 4 to 12 s each on 16 vCPUs (AMD EPYC).", "HSE06 band edges of a bulk crystal in our DFT code, 2 runs (8 atoms): 9 to 11 s each on 16 vCPUs (AMD EPYC).", "r²SCAN+rVV10 relaxation of a slab in our DFT code, 3 runs (88 to 200 atoms): 55 to 371 s each on 16 vCPUs (AMD EPYC).", "r²SCAN+rVV10 single point of a slab in our DFT code, 3 runs (88 to 200 atoms): 29 to 292 s each on 16 vCPUs (AMD EPYC, Intel Xeon)."]}